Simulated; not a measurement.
{"formula": "P2TeO7", "space_group": "P-1", "property": "band gap", "method": {"name": "HSE06, without phonons or spin–orbit coupling, but for the values that name the coupling", "program": "dft"}, "notes": ["The change that spin–orbit coupling makes to the gap is from HSE06 made self-consistent with it.", "Coordinates of k are in the reciprocal axes of the conventional cell."], "caution": "The crystal's structure or ground state is in some doubt; see the notes after the results.", "values": {"band_gap_eV": 5.51, "gap_type": "indirect", "valence_top_at": "zone-boundary point k = (0, 0, 0.5)", "conduction_bottom_at": "zone-boundary point k = (0, 0.5, 0.5)", "least_direct_gap_eV": 5.63, "least_direct_gap_at": "zone-boundary point k = (0, 0.5, 0.5)", "band_gap_with_spin_orbit_eV": 5.37, "least_direct_gap_with_spin_orbit_eV": 5.49}, "structure": {"cell": {"a": 4.981, "b": 6.706, "c": 8.3, "alpha": 79.11, "beta": 90.04, "gamma": 94.66}, "sites": [["P", "2i", 0.2577, 0.1721, 0.1196], ["P", "2i", 0.1944, 0.4915, 0.2999], ["Te", "2i", 0.2673, 0.1612, 0.7282], ["O", "2i", 0.0906, 0.3243, 0.4332], ["O", "2i", 0.04, 0.8917, 0.8764], ["O", "2i", -0.0105, 0.6368, 0.2163], ["O", "2i", 0.2996, 0.3997, 0.147], ["O", "2i", 0.3922, 0.1876, 0.9486], ["O", "2i", 0.412, 1.038, 0.2496], ["O", "2i", 0.4466, 0.6158, 0.3477]], "relaxed_in": "r²SCAN", "starting_structure": "a guess, made by putting other elements into another crystal's structure, and relaxing or resizing it with learned potentials"}, "ground_state": {"method": "r²SCAN", "program": "dft", "energy_above_hull_meV_per_atom": 0, "band_gap_eV": 4.56, "band_gap_with_spin_orbit_eV": 4.43, "magnetic_order": "none"}, "notes_on_the_results": {"notes": ["The remaining notes are on the crystal's structure and ground state.", "The crystal's relaxation moved far from the starting structure."], "on_the_method": {"known_error": "In our tests on crystals other than halides to which it gave 4 to 6 eV, HSE06 missed 14 measured band gaps by 0.4 eV on average, nearly always too narrow, and 28 edges of absorption by as much, either way."}}, "run_times": {"this_property": ["HSE06 single point with band energies, 2 runs (20 atoms): 21 s (18 k-points, bands at 2 k-points) and 22 s (24 k-points, bands at 6 k-points) on 16 vCPUs (AMD EPYC).", "HSE06+SOC single point with band energies (20 atoms, 18 k-points, bands at 2 k-points): 2.1 min on 16 vCPUs (AMD EPYC).", "Together these used 46 vCPU-minutes."]}}